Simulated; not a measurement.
{"series": "Selective deposition: HfCp(NMe₂)₃ [(cyclopentadienyl)tris(dimethylamido)hafnium] on a layer of butanal on each surface", "what_changes": "the surface", "about": "These values are gathered from the members' own records, and the series may have further members that aren't given here. A pair of members is compared in the methods that have both. The methods disagree on it if two put it in opposite orders, each by more than any stated margin, and it's otherwise too close to tell if one is within that margin. Signs are counted likewise. A percentage is null where the mean size is within the margin. Agreement between methods doesn't show that they're right.", "quantities": [{"quantity": "the whole precursor's adsorption energy on the full layer, in eV", "methods_and_checks": ["Plane-wave PAW DFT on slabs in the DFT code. Learned potentials proposed the structures, r²SCAN+rVV10 converged them, and any other method is a single point on those. Energies have no zero-point terms. Each member has the fastest of its searched reactions, by transition-state theory at 250 °C and 10 Pa, so the sort can change along the series. A product can fall back until its by-product leaves, or until a further step uses it up, which is assumed to take a second. An H atom that splits off an arriving molecule on a metal is assumed not to return. The layer is one packing in a small periodic cell, on an ideal slab, and a missing molecule repeats in every cell. A real layer has a range of gaps, and boundaries and dirt, and can spread aside to make room. A co-reactant can also change it, as by hydrolysing a silane's remaining ligands. So these numbers don't say whether a real film grows. No barrier in a layer has been checked against a measurement. Forty cases on layers were searched again, from another seed and with twice the effort. In r²SCAN+rVV10, 76 bound states moved by 0.06 eV on average (5% of the binding), and three were lower by 0.2 to 0.9 eV. 126 reactions' tops moved by 0.15 eV (13% of their mean distance from the gas's level): 12 were lower by 0.2 to 1.3 eV, and 14 higher by 0.2 to 1.0. So the fastest rate at 250 °C moved over a hundredfold on 17 of 75 faces. Both searches share their potentials and their rules for sites, and can miss the same path. These are calculated steps on ideal slabs, and no forecast of whether or where a film grows, even where the methods agree. A rule that we built on such steps called 22 of 50 published cases of selective deposition rightly (44%), where always saying “no selectivity” gets 25."], "members": [{"member": "amorphous Si₃N₄ with 4.3 NH₂ and 4.3 NH per nm²", "r²SCAN+rVV10": -1.18, "rev-vdW-DF2": -0.98, "optB88-vdW": -1.39, "HSE06-D3(BJ)": -1.28, "ωB97M-V": -1.37}, {"member": "bare Ru(0001)", "r²SCAN+rVV10": -0.77, "rev-vdW-DF2": -0.59, "optB88-vdW": -0.96}, {"member": "bare W(110)", "r²SCAN+rVV10": -0.7, "rev-vdW-DF2": -0.55, "optB88-vdW": -0.85}], "agreement": {"margin": 0.1, "all methods": {"on_each_member's_sign": {"agree": 3, "disagree": 0}, "on_each_pair's_order": {"agree": 2, "disagree": 0, "too_close_to_tell": 1}}, "rev-vdW-DF2 against r²SCAN+rVV10": {"on_each_member's_sign": {"agree": 3, "disagree": 0}, "on_each_pair's_order": {"agree": 2, "disagree": 0, "too_close_to_tell": 1}, "mean_difference": 0.177, "mean_absolute_difference_as_percent_of_the_mean_size": 20.0, "mean_absolute_difference_in_changes_between_members_as_percent_of_their_mean_size": 10.4}, "optB88-vdW against r²SCAN+rVV10": {"on_each_member's_sign": {"agree": 3, "disagree": 0}, "on_each_pair's_order": {"agree": 2, "disagree": 0, "too_close_to_tell": 1}, "mean_difference": -0.183, "mean_absolute_difference_as_percent_of_the_mean_size": 20.8, "mean_absolute_difference_in_changes_between_members_as_percent_of_their_mean_size": 12.5}}}, {"quantity": "the energy of the fastest reaction's top on the full layer, from the reactants, in eV", "methods_and_checks": ["Plane-wave PAW DFT on slabs in the DFT code. Learned potentials proposed the structures, r²SCAN+rVV10 converged them, and any other method is a single point on those. Energies have no zero-point terms. Each member has the fastest of its searched reactions, by transition-state theory at 250 °C and 10 Pa, so the sort can change along the series. A product can fall back until its by-product leaves, or until a further step uses it up, which is assumed to take a second. An H atom that splits off an arriving molecule on a metal is assumed not to return. The layer is one packing in a small periodic cell, on an ideal slab, and a missing molecule repeats in every cell. A real layer has a range of gaps, and boundaries and dirt, and can spread aside to make room. A co-reactant can also change it, as by hydrolysing a silane's remaining ligands. So these numbers don't say whether a real film grows. No barrier in a layer has been checked against a measurement. Forty cases on layers were searched again, from another seed and with twice the effort. In r²SCAN+rVV10, 76 bound states moved by 0.06 eV on average (5% of the binding), and three were lower by 0.2 to 0.9 eV. 126 reactions' tops moved by 0.15 eV (13% of their mean distance from the gas's level): 12 were lower by 0.2 to 1.3 eV, and 14 higher by 0.2 to 1.0. So the fastest rate at 250 °C moved over a hundredfold on 17 of 75 faces. Both searches share their potentials and their rules for sites, and can miss the same path. These are calculated steps on ideal slabs, and no forecast of whether or where a film grows, even where the methods agree. A rule that we built on such steps called 22 of 50 published cases of selective deposition rightly (44%), where always saying “no selectivity” gets 25."], "members": [{"member": "amorphous Si₃N₄ with 4.3 NH₂ and 4.3 NH per nm²", "note": "N–H* + HfCp(NMe₂)₃ → N–Hf(C₅H₅)(NMe₂)₂* + HNMe₂.", "r²SCAN+rVV10": -0.4, "rev-vdW-DF2": -0.21, "optB88-vdW": -0.6, "HSE06-D3(BJ)": -0.49, "ωB97M-V": -0.49}, {"member": "bare Ru(0001)", "note": "HfCp(NMe₂)₃ → C₁₁H₂₂HfN₃* + H*, by C–H scission. Its product has a HfC₁₁H₂₂N₃ with no bond to the face or the layer. Whether that would stay wasn't calculated.", "r²SCAN+rVV10": 0.41, "rev-vdW-DF2": 0.59, "optB88-vdW": 0.21}, {"member": "bare W(110)", "note": "HfCp(NMe₂)₃ → C₁₁H₂₂HfN₃* + H*, by C–H scission. Its product has a HfC₁₁H₂₂N₃ with no bond to the face or the layer. Whether that would stay wasn't calculated.", "r²SCAN+rVV10": 1.3, "rev-vdW-DF2": 1.55, "optB88-vdW": 1.22}], "agreement": {"margin": 0.1, "all methods": {"on_each_member's_sign": {"agree": 3, "disagree": 0}, "on_each_pair's_order": {"agree": 3, "disagree": 0}}, "rev-vdW-DF2 against r²SCAN+rVV10": {"on_each_member's_sign": {"agree": 3, "disagree": 0}, "on_each_pair's_order": {"agree": 3, "disagree": 0}, "mean_difference": 0.207, "mean_absolute_difference_as_percent_of_the_mean_size": 29.4, "mean_absolute_difference_in_changes_between_members_as_percent_of_their_mean_size": 4.1}, "optB88-vdW against r²SCAN+rVV10": {"on_each_member's_sign": {"agree": 3, "disagree": 0}, "on_each_pair's_order": {"agree": 3, "disagree": 0}, "mean_difference": -0.16, "mean_absolute_difference_as_percent_of_the_mean_size": 22.7, "mean_absolute_difference_in_changes_between_members_as_percent_of_their_mean_size": 7.1}}}, {"quantity": "the whole precursor's adsorption energy on the layer with one molecule missing, in eV", "methods_and_checks": ["Plane-wave PAW DFT on slabs in the DFT code. Learned potentials proposed the structures, r²SCAN+rVV10 converged them, and any other method is a single point on those. Energies have no zero-point terms. Each member has the fastest of its searched reactions, by transition-state theory at 250 °C and 10 Pa, so the sort can change along the series. A product can fall back until its by-product leaves, or until a further step uses it up, which is assumed to take a second. An H atom that splits off an arriving molecule on a metal is assumed not to return. The layer is one packing in a small periodic cell, on an ideal slab, and a missing molecule repeats in every cell. A real layer has a range of gaps, and boundaries and dirt, and can spread aside to make room. A co-reactant can also change it, as by hydrolysing a silane's remaining ligands. So these numbers don't say whether a real film grows. No barrier in a layer has been checked against a measurement. Forty cases on layers were searched again, from another seed and with twice the effort. In r²SCAN+rVV10, 76 bound states moved by 0.06 eV on average (5% of the binding), and three were lower by 0.2 to 0.9 eV. 126 reactions' tops moved by 0.15 eV (13% of their mean distance from the gas's level): 12 were lower by 0.2 to 1.3 eV, and 14 higher by 0.2 to 1.0. So the fastest rate at 250 °C moved over a hundredfold on 17 of 75 faces. Both searches share their potentials and their rules for sites, and can miss the same path. These are calculated steps on ideal slabs, and no forecast of whether or where a film grows, even where the methods agree. A rule that we built on such steps called 22 of 50 published cases of selective deposition rightly (44%), where always saying “no selectivity” gets 25."], "members": [{"member": "bare Ru(0001)", "r²SCAN+rVV10": -0.96, "rev-vdW-DF2": -0.74, "optB88-vdW": -1.14}, {"member": "bare W(110)", "r²SCAN+rVV10": -1.05, "rev-vdW-DF2": -0.82, "optB88-vdW": -1.15}], "agreement": {"margin": 0.1, "all methods": {"on_each_member's_sign": {"agree": 2, "disagree": 0}, "on_each_pair's_order": {"agree": 0, "disagree": 0, "too_close_to_tell": 1}}, "rev-vdW-DF2 against r²SCAN+rVV10": {"on_each_member's_sign": {"agree": 2, "disagree": 0}, "on_each_pair's_order": {"agree": 0, "disagree": 0, "too_close_to_tell": 1}, "mean_difference": 0.225, "mean_absolute_difference_as_percent_of_the_mean_size": 22.4, "mean_absolute_difference_in_changes_between_members_as_percent_of_their_mean_size": null}, "optB88-vdW against r²SCAN+rVV10": {"on_each_member's_sign": {"agree": 2, "disagree": 0}, "on_each_pair's_order": {"agree": 0, "disagree": 0, "too_close_to_tell": 1}, "mean_difference": -0.14, "mean_absolute_difference_as_percent_of_the_mean_size": 13.9, "mean_absolute_difference_in_changes_between_members_as_percent_of_their_mean_size": null}}}, {"quantity": "the energy of the fastest reaction's top on the layer with one molecule missing, from the reactants, in eV", "methods_and_checks": ["Plane-wave PAW DFT on slabs in the DFT code. Learned potentials proposed the structures, r²SCAN+rVV10 converged them, and any other method is a single point on those. Energies have no zero-point terms. Each member has the fastest of its searched reactions, by transition-state theory at 250 °C and 10 Pa, so the sort can change along the series. A product can fall back until its by-product leaves, or until a further step uses it up, which is assumed to take a second. An H atom that splits off an arriving molecule on a metal is assumed not to return. The layer is one packing in a small periodic cell, on an ideal slab, and a missing molecule repeats in every cell. A real layer has a range of gaps, and boundaries and dirt, and can spread aside to make room. A co-reactant can also change it, as by hydrolysing a silane's remaining ligands. So these numbers don't say whether a real film grows. No barrier in a layer has been checked against a measurement. Forty cases on layers were searched again, from another seed and with twice the effort. In r²SCAN+rVV10, 76 bound states moved by 0.06 eV on average (5% of the binding), and three were lower by 0.2 to 0.9 eV. 126 reactions' tops moved by 0.15 eV (13% of their mean distance from the gas's level): 12 were lower by 0.2 to 1.3 eV, and 14 higher by 0.2 to 1.0. So the fastest rate at 250 °C moved over a hundredfold on 17 of 75 faces. Both searches share their potentials and their rules for sites, and can miss the same path. These are calculated steps on ideal slabs, and no forecast of whether or where a film grows, even where the methods agree. A rule that we built on such steps called 22 of 50 published cases of selective deposition rightly (44%), where always saying “no selectivity” gets 25."], "members": [{"member": "bare Ru(0001)", "note": "HfCp(NMe₂)₃ → C₁₁H₂₂HfN₃* + H*, by C–H scission.", "r²SCAN+rVV10": -0.51, "rev-vdW-DF2": -0.24, "optB88-vdW": -0.48}, {"member": "bare W(110)", "note": "HfCp(NMe₂)₃ → C₁₁H₂₂HfN₃* + H*, by C–H scission, where the product has changes beyond this equation (1 more C–H bond parted). Somewhere on its path other bonds changed too, or an inhibitor was pushed up.", "r²SCAN+rVV10": -0.51, "rev-vdW-DF2": -0.24, "optB88-vdW": -0.45}], "agreement": {"margin": 0.1, "all methods": {"on_each_member's_sign": {"agree": 2, "disagree": 0}, "on_each_pair's_order": {"agree": 0, "disagree": 0, "too_close_to_tell": 1}}, "rev-vdW-DF2 against r²SCAN+rVV10": {"on_each_member's_sign": {"agree": 2, "disagree": 0}, "on_each_pair's_order": {"agree": 0, "disagree": 0, "too_close_to_tell": 1}, "mean_difference": 0.27, "mean_absolute_difference_as_percent_of_the_mean_size": 52.9, "mean_absolute_difference_in_changes_between_members_as_percent_of_their_mean_size": null}, "optB88-vdW against r²SCAN+rVV10": {"on_each_member's_sign": {"agree": 2, "disagree": 0}, "on_each_pair's_order": {"agree": 0, "disagree": 0, "too_close_to_tell": 1}, "mean_difference": 0.045, "mean_absolute_difference_as_percent_of_the_mean_size": 8.8, "mean_absolute_difference_in_changes_between_members_as_percent_of_their_mean_size": null}}}]}